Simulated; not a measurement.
{"formula": "La2B5", "space_group": "C2/c", "property": "plasma frequency and Fermi velocity", "method": {"name": "r²SCAN", "program": "The DFT code and BoltzTraP2 26.3.1", "known_error": "In our tests on 28 metals, its plasma frequencies missed the measured ones by 13% in the median and were mostly too high, most of all in the magnets Fe and FeSn, at 1.7 and 2.6 times the measured."}, "notes": ["BoltzTraP2 interpolated the bands from 1208 irreducible k-points. The sums over the Fermi surface are at 300 K, without spin–orbit coupling. The plasma frequency is Drude's, unscreened. All electrons are taken to have one mean free path λ, which isn't calculated. Correlations that make electrons heavier are left out.", "These are the figures of the magnetic order that is given, and can change much with that order."], "caution": "The crystal's structure or ground state is in some doubt; see the notes after the results.", "structure": {"cell": {"a": 15.645, "b": 7.414, "c": 7.442, "beta": 111.13}, "sites": [["La", "8f", 0.1185, 0.0647, 0.2166], ["La", "8f", 0.1173, 0.4273, 0.5837], ["B", "8f", 0.0462, 0.2468, 0.8407], ["B", "8f", 0.1615, 0.25, 0.9334], ["B", "8f", 0.249, 0.2909, 0.169], ["B", "8f", 0.2497, 0.3451, 0.4045], ["B", "8f", 0.2499, 0.4199, 0.9586]], "relaxed_in": "r²SCAN", "starting_structure": "a guess, made by putting other elements into another crystal's structure, and relaxing or resizing it with learned potentials"}, "values": {"plasma_frequency_eV": 1.93, "rms_fermi_velocity_1e5_m_per_s": 2.8, "resistivity_times_mean_free_path_1e-16_ohm_m2": 41.3, "lowest_plasma_frequency_eV": 1.68, "highest_plasma_frequency_eV": 2.29, "resistivity_times_mean_free_path_along_best_axis_1e-16_ohm_m2": 31.4, "resistivity_times_mean_free_path_along_worst_axis_1e-16_ohm_m2": 51.3, "spin_polarisation_of_current_percent": 15}, "ground_state": {"method": "r²SCAN", "program": "dft", "energy_above_hull_meV_per_atom": 6, "magnetic_order": "ferromagnetic", "kind_of_order_is_decided_in_this_method": false}, "notes_on_the_results": {"notes": ["The plasma frequency is 2.29 eV at 8° from the normal to the ab plane, 1.78 along b and 1.68 at 8° from a, with a root mean square of 1.93.", "The resistivity times λ is 31.4 × 10⁻¹⁶ Ω m² at 5° from the normal to the ab plane, 46.9 along b and 51.3 at 5° from a, with a harmonic mean of 41.3.", "The mean plasma frequency is 1.47 eV for the majority spin and 1.26 eV for the minority spin, which add in squares. In these sums the two spins have 0.16 and 0.11 states per eV and atom, with root-mean-square velocities of 2.75 and 2.87 × 10⁵ m/s. With one relaxation time, the current's spin polarisation is 15%, in favour of the majority spin.", "The remaining notes are on the crystal's structure and ground state.", "The magnetic order is undecided, since a rougher run with opposed spins, which are slight within the atomic spheres, ended near or below parallel spins and wasn't followed up. DFT often gives a metal weak moments that the real one lacks, so this one's may not be real."]}, "run_times": {"this_property": ["r²SCAN single point with band energies, 8 runs (28 atoms, 245 k-points, spin-polarised): from 73 s (bands at 65 k-points) to 2.5 min (bands at 604 k-points) on 16 vCPUs (AMD EPYC), summing to 14 min.", "BoltzTraP2, band interpolation and Boltzmann transport, 4 runs (28 atoms, 14 bands): from 3 s (65 irreducible k-points) to 8 s (1,208 irreducible k-points) on 4 vCPUs (AMD EPYC), summing to 20 s.", "Together these used 3.9 vCPU-hours."]}}